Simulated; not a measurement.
{"subject": "Diffusion of H as an interstitial along the coincidence interface of C54 TiSi2(001) with Ta-terminated WC-type TaN(0001)", "series": ["Interstitials diffusing along the coincidence interface of C54 TiSi2(001) with Ta-terminated WC-type TaN(0001), in which the moving element changes", "Diffusion of H as an interstitial along interfaces of TiSi2 (C54), in which the liner or cap changes"], "method": "Plane-wave PAW r²SCAN, at a cutoff of 510 eV, with no spin–orbit coupling, zero-point energy, tunnelling or entropy. The periodic cell has 259 sites and one defect, 12.6 Å from its images. Its size is fixed, as are the atoms at its second interface, 13.0 Å away through the TiSi2 and 11.2 Å on the other side. The perfect crystal's cell has 96 sites, and meshes that are about as dense. A learned potential proposed the defect's forms and the hops between them, some of several atoms at once, from 4.5 Å into the TiSi2, where heights are negative, to 1.0 Å beyond the interface. The guest wasn't tried on the sites of the TaN or inside that, where it may lie lower. An optimiser of ours then relaxed on r²SCAN's forces the forms that might be lowest, and the forms and saddles of the lowest routes, aiming at 0.03 eV/Å, on 4 k-points and with a Gaussian smearing of 0.25 eV. Those runs had no spin. Hops in which atoms pass from site to site in a ring round the cell, or that take an antisite about half its width from the rest of the defect, were left out. Each relaxed hop was traced from end to end, in steps that move no atom by more than about 0.7 Å, so a short one may have no points but its ends and its top. No frequencies were calculated. Each energy is a single point on 19 k-points, with a search for lower electronic states, extrapolated from a smearing of 0.15 eV. There the program solves a few k-points and interpolates to the rest, and the search's trials take a coarser mesh. The other methods are such single points on r²SCAN's deciding structures, on 19 k-points, scaled to their own volume of TiSi2: PBEsol (480 eV, lengths × 0.996) and RPBE (480 eV, lengths × 1.0114). Lengths, charges and moments are r²SCAN's. A route is a chain of hops that carries H on without end, at least partly along the named direction, and its migration barrier is its highest point over that defect's lowest form. Each migration barrier counts from the lowest state in its own cell, so where the interface binds the mover it can have a higher one than the crystal and still carry more.", "known_errors": "In random cases without a gap, a second search, twice as hard and on another potential, changed the easiest direction's value by 0.03 eV on average (2% of the mean value), and by over 0.1 eV in 4 of 32, and the other direction's by 0.02 eV on average (1% of the mean value), and by over 0.1 eV in 3 of 32. In tests, mostly of metals' grain boundaries, a new search in a cell of about twice the area changed the easiest direction's value by 0.15 eV on average (8% of the mean value), and by over 0.1 eV in 7 of 12, and the other direction's by 0.13 eV on average (6% of the mean value), and by over 0.1 eV in 3 of 11. One ordered boundary or interface at 0 K isn't a real one, which is more disordered and has many routes.", "lab_check": "This sort missed its lab check, of activation energies along wires' interfaces. Differences between liners or caps were off by 0.39 eV, or 128% of their measured size. Real liners and caps are often amorphous, and ours are crystals.", "clean_interface": {"method": "r²SCAN", "surface_cells_of_wire_and_partner": [7, 19], "angle_between_their_shortest_lattice_vectors_deg": 4.2, "wire_strain_percent": 0, "partner_principal_strains_percent": [-1.2, -1.8], "wire_thickness_A": 13.0, "partner_thickness_A": 11.1, "wire_atoms_in_a_full_layer": 21, "wire_atoms_added_at_the_interface": 0, "wires_outer_layers": [{"atoms": 21, "spacing_from_the_partners_first_layer_A": 2.35}], "pairs_across_the_interface": {"Si-N": {"shortest_A": 3.7}, "Si-Ta": {"shortest_A": 2.55, "within_3.37_A": {"pairs_per_nm2": 26.2, "mean_A": 2.8}}, "Ti-N": {"shortest_A": 3.95}, "Ti-Ta": {"shortest_A": 2.62, "within_3.96_A": {"pairs_per_nm2": 21.8, "mean_A": 3.23}}}, "work_of_separation_J_m2": 4.22, "work_of_parting_one_layer_within_the_wire_J_m2": 2.88, "found_by": "learned potentials' searches over translations and the number of the wire's formula units, with the lowest forms relaxed in r²SCAN. The orientation and termination were chosen, and the interface was kept sharp."}, "doubts": ["Some of these results are doubtful; see the notes after them."], "in_the_perfect_crystal": [{"defect": "H as an interstitial", "searched": {"PET-MAD": {"starts": 29, "forms": 3, "paths": 83}, "r²SCAN": {"forms": 1, "paths": 2, "further_tops_looked_at": 7}}, "forms": [{"form": "A", "H": {"neighbours_A": {"Si": [1.79, 1.83], "Ti": [1.82, 1.85]}, "next_atom_beyond_those_A": 2.47, "Voronoi_volume_A3": 8.0, "Bader_charge_e": -0.68}, "over_the_lowest_form_eV": {"r²SCAN": 0.0}}], "main_hops": [{"hop": 1, "between_forms": ["A", "A"], "atoms_that_move_A": [["H", 1.82]], "H_at_the_top": {"neighbours_A": {"Si": [1.63], "Ti": [1.76, 1.77]}, "next_atom_beyond_those_A": 2.23, "Voronoi_volume_A3": 8.4, "Bader_charge_e": -0.74}, "top_over_its_two_ends_eV": {"r²SCAN": [0.19, 0.19]}, "top_over_the_lowest_form_eV": {"r²SCAN": 0.19}}, {"hop": 2, "between_forms": ["A", "A"], "atoms_that_move_A": [["H", 2.91]], "H_at_the_top": {"neighbours_A": {"Si": [1.67, 1.67], "Ti": [1.79]}, "next_atom_beyond_those_A": 2.38, "Voronoi_volume_A3": 8.5, "Bader_charge_e": -0.86}, "top_over_its_two_ends_eV": {"r²SCAN": [0.39, 0.39]}, "top_over_the_lowest_form_eV": {"r²SCAN": 0.39}}], "lowest_route_in_any_direction": {"hops_in_a_repeat": 4, "repeat_A": 4.75, "highest_hop": 2, "migration_barrier_eV": {"r²SCAN": 0.39, "PBEsol": 0.44, "RPBE": 0.38}}}], "at_the_interface": [{"defect": "H as an interstitial", "searched": {"PET-MAD": {"starts": 224, "forms": 107, "paths": 593}, "r²SCAN": {"forms": 14, "paths": 9, "further_tops_looked_at": 13}}, "forms": [{"form": "A", "H": {"height_A": 0.27, "neighbours_A": {"Ta": [1.92, 1.93, 1.98], "Ti": [1.94]}, "next_atom_beyond_those_A": 2.43, "Voronoi_volume_A3": 9.6, "Bader_charge_e": -0.67, "moment_muB": -0.0}, "over_the_lowest_form_eV": {"r²SCAN": 0.0}}, {"form": "B", "H": {"height_A": 0.2, "neighbours_A": {"Ti": [1.85], "Ta": [1.93, 1.97, 2.0]}, "next_atom_beyond_those_A": 2.38, "Voronoi_volume_A3": 9.2, "Bader_charge_e": -0.6, "moment_muB": 0.0}, "over_the_lowest_form_eV": {"r²SCAN": 0.02}}, {"form": "C", "H": {"height_A": 0.35, "neighbours_A": {"Ti": [1.86], "Ta": [1.88, 1.9, 1.92]}, "next_atom_beyond_those_A": 2.63, "Voronoi_volume_A3": 9.3, "Bader_charge_e": -0.72, "moment_muB": -0.0}, "over_the_lowest_form_eV": {"r²SCAN": 0.04}}, {"form": "D", "H": {"height_A": 0.28, "neighbours_A": {"Ti": [1.79], "Ta": [1.9, 1.93, 1.96]}, "next_atom_beyond_those_A": 2.36, "Voronoi_volume_A3": 9.0, "Bader_charge_e": -0.64, "moment_muB": -0.0}, "over_the_lowest_form_eV": {"r²SCAN": 0.14}}, {"form": "E", "H": {"height_A": 0.19, "neighbours_A": {"Ta": [1.92, 1.95, 2.07], "Ti": [2.16], "Si": [2.25, 2.48]}, "next_atom_beyond_those_A": 2.91, "Voronoi_volume_A3": 9.8, "Bader_charge_e": -0.63, "moment_muB": -0.0}, "over_the_lowest_form_eV": {"r²SCAN": 0.21}}, {"form": "F", "H": {"height_A": 0.08, "neighbours_A": {"Ta": [1.93, 1.95, 2.22], "Ti": [2.04], "Si": [2.2]}, "next_atom_beyond_those_A": 2.44, "Voronoi_volume_A3": 9.5, "Bader_charge_e": -0.57, "moment_muB": -0.0}, "over_the_lowest_form_eV": {"r²SCAN": 0.29}}, {"form": "G", "H": {"height_A": 0.48, "neighbours_A": {"Ta": [1.84, 1.88, 1.89], "Si": [2.14]}, "next_atom_beyond_those_A": 2.61, "Voronoi_volume_A3": 9.6, "Bader_charge_e": -0.62, "moment_muB": -0.0}, "over_the_lowest_form_eV": {"r²SCAN": 0.43}}], "main_hops": [{"hop": 1, "between_forms": ["C", "D"], "atoms_that_move_A": [["H", 1.59]], "H_at_the_top": {"height_A": 0.28, "neighbours_A": {"Ti": [1.67], "Ta": [1.77, 1.77]}, "next_atom_beyond_those_A": 2.5, "Voronoi_volume_A3": 9.7, "Bader_charge_e": -0.73, "moment_muB": -0.0}, "top_over_its_two_ends_eV": {"r²SCAN": [0.46, 0.36]}, "top_over_the_lowest_form_eV": {"r²SCAN": 0.5}}, {"hop": 2, "between_forms": ["B", "G"], "atoms_that_move_A": [["H", 1.77]], "H_at_the_top": {"height_A": 0.04, "neighbours_A": {"Ta": [1.9, 1.92, 2.39], "Si": [2.02, 2.28], "Ti": [2.3]}, "next_atom_beyond_those_A": 2.86, "Voronoi_volume_A3": 9.7, "Bader_charge_e": -0.58, "moment_muB": -0.0}, "top_over_its_two_ends_eV": {"r²SCAN": [0.61, 0.19]}, "top_over_the_lowest_form_eV": {"r²SCAN": 0.63}}, {"hop": 3, "between_forms": ["A", "C"], "atoms_that_move_A": [["H", 3.0]], "H_at_the_top": {"height_A": 0.01, "neighbours_A": {"Ta": [1.92, 1.94], "Si": [1.99]}, "next_atom_beyond_those_A": 2.28, "Voronoi_volume_A3": 9.7, "Bader_charge_e": -0.52, "moment_muB": -0.0}, "top_over_its_two_ends_eV": {"r²SCAN": [0.74, 0.7]}, "top_over_the_lowest_form_eV": {"r²SCAN": 0.74}}, {"hop": 4, "between_forms": ["F", "E"], "atoms_that_move_A": [["H", 1.9]], "H_at_the_top": {"height_A": 0.09, "neighbours_A": {"Ta": [1.86, 1.87], "Si": [1.99, 2.0]}, "next_atom_beyond_those_A": 2.67, "Voronoi_volume_A3": 9.5, "Bader_charge_e": -0.57, "moment_muB": -0.0}, "top_over_its_two_ends_eV": {"r²SCAN": [0.53, 0.6]}, "top_over_the_lowest_form_eV": {"r²SCAN": 0.82}}], "lowest_route_along_[110]": {"hops_in_a_repeat": 9, "repeat_A": {"[110]": 11.87, "the normal to [110]": 4.13}, "highest_hop": 4, "migration_barrier_eV": {"r²SCAN": 0.82, "PBEsol": 0.75, "RPBE": 0.72}}, "lowest_route_along_the_normal_to_[110]": {"hops_in_a_repeat": 9, "repeat_A": {"[110]": 11.87, "the normal to [110]": 4.13}, "highest_hop": 4, "migration_barrier_eV": {"r²SCAN": 0.82, "PBEsol": 0.75, "RPBE": 0.72}}}], "result": {"in the perfect crystal": {"migration_barrier_eV": {"r²SCAN": 0.39, "PBEsol": 0.44, "RPBE": 0.38}}, "along [110]": {"migration_barrier_eV": {"r²SCAN": 0.82, "PBEsol": 0.75, "RPBE": 0.72}}, "along the normal to [110]": {"migration_barrier_eV": {"r²SCAN": 0.82, "PBEsol": 0.75, "RPBE": 0.72}}, "segregation_energy_eV_negative_if_bound": {"r²SCAN": -0.68, "PBEsol": -0.66, "RPBE": -0.64}, "easiest_top_over_the_lowest_state_in_the_perfect_crystal_eV": {"r²SCAN": 0.13, "PBEsol": 0.09, "RPBE": 0.07}, "easiest_direction_less_the_perfect_crystal_eV": {"r²SCAN": 0.43, "PBEsol": 0.31, "RPBE": 0.33}, "agreement": "The methods agree on the sign. In r²SCAN, PBEsol and RPBE the migration barrier is higher along the interface. They span 0.12 eV, or 28% of the largest.", "with_the_segregation_energy_counted": {"about": "That difference plus the segregation energy is the change in the activation energy of the flux that this defect carries, while it's dilute and in equilibrium with the perfect crystal. A strongly bound one soon fills its sites, and then gains less. Another defect may carry more.", "easiest_direction_less_the_perfect_crystal_eV": {"r²SCAN": -0.26, "PBEsol": -0.35, "RPBE": -0.31}, "agreement": "The methods agree on the sign. In r²SCAN, PBEsol and RPBE that flux has a lower activation energy along the interface. They span 0.09 eV, or 26% of the largest."}, "log10_rates": {"about": "The common logarithm of (kT/h) exp(−E/kT), per second, with that migration barrier as E. The prefactor is assumed, and entropies and correlation are left out, so it may be off by a few powers of ten. It's for a defect that is already there.", "at_100_C": {"easiest direction": {"r²SCAN": 1.8, "PBEsol": 2.8, "RPBE": 3.2, "spread": 1.4}, "perfect crystal": {"r²SCAN": 7.6, "PBEsol": 6.9, "RPBE": 7.8, "spread": 0.9}}, "at_400_C": {"easiest direction": {"r²SCAN": 7.0, "PBEsol": 7.5, "RPBE": 7.8, "spread": 0.8}, "perfect crystal": {"r²SCAN": 10.2, "PBEsol": 9.9, "RPBE": 10.3, "spread": 0.4}}}}, "structures": {"of": "H as an interstitial, at the interface, relaxed in r²SCAN", "cell_A": [[11.873, 4.1324, 0.0], [2.3153, 12.3972, 0.0], [0.4343, 0.3208, 24.1686]], "interface_at_z_A": 12.08, "symbols": "Ti Si Si Ti Si Si Ti Si Si Ti Si Si Ti Si Si Ti Si Si Ti Si Si N N N N N N N N N N N N N N N N N N N Ta Ta Ta Ta Ta Ta Ta Ta Ta Ta Ta Ta Ta Ta Ta Ta Ta Ta Ta Ti Si Si Ti Si Si Ti Si Si Ti Si Si Ti Si Si Ti Si Si Ti Si Si Ti Si Si Ti Si Si Ti Si Si Ti Si Si Ti Si Si Ti Si Si Ti Si Si Ti Si Si Ti Si Si Ti Si Si Ti Si Si Ti Si Si Ti Si Si Ti Si Si Ti Si Si Ti Si Si Ti Si Si Ti Si Si Ti Si Si Ti Si Si Ti Si Si Ti Si Si Ti Si Si Ti Si Si Ti Si Si Ti Si Si Ti Si Si Ti Si Si Ta Ta Ta Ta Ta Ta Ta Ta Ta Ta Ta Ta Ta Ta Ta Ta Ta Ta Ta N N N N N N N N N N N N N N N N N N N Ta Ta Ta Ta Ta Ta Ta Ta Ta Ta Ta Ta Ta Ta Ta Ta Ta Ta Ta N N N N N N N N N N N N N N N N N N N Ta Ta Ta Ta Ta Ta Ta Ta Ta Ta Ta Ta Ta Ta Ta Ta Ta Ta Ta H", "lowest_form_A": [[2.33, 12.21, 0.25], [2.21, 9.55, 0.19], [5.03, 10.94, 24.16], [2.36, 3.86, 0.28], [2.34, 1.17, 0.48], [4.65, 2.37, 0.06], [7.1, 4.07, 0.21], [9.69, 13.97, 24.17], [11.64, 14.68, 0.18], [4.45, 7.8, 0.21], [4.65, 5.15, 0.07], [6.91, 6.72, 0.06], [9.18, 8.05, 0.25], [9.68, 5.18, 0.04], [11.97, 6.69, 0.05], [6.93, 12.13, 0.25], [6.89, 9.52, 0.03], [9.19, 10.7, 0.47], [11.47, 12.01, 0.26], [11.53, 9.24, 0.04], [1.86, 6.78, 0.02], [4.45, 2.2, 20.54], [9.67, 14.34, 20.48], [6.08, 4.59, 20.5], [4.84, 7.21, 20.48], [8.96, 4.38, 20.5], [7.69, 6.99, 20.48], [6.47, 9.6, 20.47], [14.16, 16.54, 20.51], [10.56, 6.76, 20.51], [9.32, 9.38, 20.54], [8.06, 11.98, 20.53], [1.58, 2.39, 20.55], [12.2, 9.17, 20.5], [10.94, 11.77, 20.55], [3.2, 4.79, 20.52], [1.98, 7.4, 20.51], [12.56, 14.17, 20.53], [3.54, 9.81, 20.48], [5.16, 12.2, 20.52], [2.96, 1.46, 22.1], [8.16, 13.65, 21.95], [4.6, 3.89, 22.01], [3.4, 6.44, 21.97], [7.45, 3.58, 21.88], [6.2, 6.26, 21.99], [4.95, 8.91, 21.86], [12.64, 15.89, 22.02], [8.99, 6.06, 21.97], [7.8, 8.62, 21.98], [6.56, 11.26, 21.94], [11.89, 5.79, 21.98], [10.73, 8.45, 21.97], [9.44, 11.04, 22.1], [1.68, 4.06, 21.97], [12.37, 10.84, 21.98], [11.09, 13.46, 21.98], [2.1, 9.03, 22.01], [3.63, 11.43, 21.97], [12.86, 14.19, 2.37], [3.29, 8.66, 2.3], [3.42, 11.46, 2.38], [1.02, 1.82, 2.4], [5.76, 12.79, 2.43], [3.48, 3.16, 2.39], [8.13, 14.2, 2.31], [10.43, 12.8, 2.4], [8.25, 3.19, 2.3], [3.36, 5.92, 2.22], [5.74, 4.52, 2.29], [5.79, 7.33, 2.28], [8.18, 5.93, 2.21], [10.54, 4.51, 2.31], [10.56, 7.3, 2.27], [5.72, 10.05, 2.28], [8.05, 8.7, 2.36], [8.1, 11.48, 2.42], [10.51, 10.03, 2.39], [0.97, 4.55, 2.29], [12.85, 11.48, 2.32], [3.36, 10.03, 4.46], [3.42, 7.29, 4.43], [5.7, 8.64, 4.42], [3.41, 1.8, 4.52], [5.76, 11.42, 4.48], [8.07, 12.83, 4.51], [10.48, 14.22, 4.48], [10.51, 11.45, 4.49], [12.83, 12.8, 4.48], [5.76, 5.92, 4.44], [5.83, 3.21, 4.48], [8.11, 4.55, 4.43], [10.53, 5.92, 4.44], [12.88, 15.58, 4.48], [1.0, 0.4, 4.48], [8.11, 10.05, 4.49], [8.18, 7.3, 4.42], [10.47, 8.63, 4.49], [12.88, 10.06, 4.46], [1.06, 3.22, 4.5], [3.35, 4.55, 4.46], [2.18, 7.96, 6.58], [4.51, 6.57, 6.59], [4.58, 9.34, 6.56], [4.55, 12.13, 6.58], [6.9, 10.76, 6.59], [6.96, 13.53, 6.64], [9.3, 12.15, 6.61], [11.66, 10.73, 6.59], [11.7, 13.51, 6.58], [4.58, 3.86, 6.62], [6.93, 2.49, 6.64], [6.99, 5.23, 6.61], [9.34, 3.86, 6.6], [2.15, 10.73, 6.58], [11.75, 5.28, 6.59], [6.93, 7.98, 6.54], [9.28, 6.56, 6.56], [9.34, 9.38, 6.59], [11.68, 7.99, 6.63], [2.16, 2.49, 6.65], [2.23, 5.23, 6.63], [4.54, 7.97, 8.76], [4.62, 5.26, 8.77], [6.86, 6.62, 8.68], [6.94, 12.12, 8.78], [6.91, 9.39, 8.64], [9.24, 10.72, 8.68], [11.68, 12.12, 8.7], [11.67, 9.41, 8.76], [2.11, 6.59, 8.76], [6.99, 3.86, 8.85], [9.37, 13.52, 8.77], [11.66, 14.84, 8.73], [14.03, 16.27, 8.68], [2.24, 9.37, 8.66], [4.57, 10.69, 8.64], [9.33, 7.96, 8.67], [9.38, 5.23, 8.78], [11.66, 6.61, 8.79], [2.17, 3.86, 8.86], [2.3, 1.08, 8.71], [4.57, 2.46, 8.79], [3.27, 5.72, 10.85], [5.74, 4.64, 11.01], [5.72, 7.45, 11.03], [5.74, 10.06, 10.82], [8.02, 8.63, 10.59], [8.07, 11.56, 11.08], [10.3, 9.94, 10.82], [12.55, 8.82, 11.06], [12.88, 11.58, 10.87], [8.23, 14.38, 10.86], [10.45, 12.62, 10.89], [8.48, 3.08, 11.02], [13.01, 14.25, 10.77], [3.4, 8.48, 11.07], [3.53, 11.54, 10.58], [8.0, 5.98, 10.8], [10.7, 4.67, 11.0], [10.34, 7.2, 11.02], [1.17, 1.77, 10.82], [5.8, 12.7, 11.03], [3.45, 3.08, 11.0], [2.99, 1.51, 13.24], [8.15, 13.59, 13.37], [4.59, 3.87, 13.25], [3.33, 6.51, 13.37], [7.38, 3.67, 13.27], [6.19, 6.23, 13.25], [4.94, 8.87, 13.29], [12.57, 15.82, 13.26], [9.11, 6.06, 13.26], [7.82, 8.65, 13.14], [6.55, 11.26, 13.3], [11.94, 5.8, 13.28], [10.75, 8.44, 13.27], [9.48, 11.07, 13.26], [1.78, 4.05, 13.28], [12.35, 10.76, 13.23], [11.02, 13.49, 13.22], [2.01, 9.02, 13.27], [3.71, 11.49, 13.16], [4.47, 2.2, 14.75], [9.66, 14.38, 14.74], [6.07, 4.6, 14.75], [4.85, 7.2, 14.76], [8.94, 4.37, 14.72], [7.71, 6.99, 14.69], [6.45, 9.59, 14.71], [14.15, 16.54, 14.7], [10.58, 6.78, 14.74], [9.33, 9.38, 14.69], [8.06, 11.95, 14.77], [1.59, 2.4, 14.74], [12.24, 9.14, 14.74], [10.95, 11.77, 14.72], [3.22, 4.81, 14.76], [1.92, 7.41, 14.76], [12.54, 14.15, 14.72], [3.55, 9.82, 14.71], [5.16, 12.21, 14.71], [2.97, 1.47, 16.18], [8.17, 13.64, 16.19], [4.58, 3.86, 16.18], [3.33, 6.47, 16.19], [7.47, 3.64, 16.17], [6.21, 6.26, 16.17], [4.94, 8.87, 16.16], [12.66, 15.82, 16.16], [9.08, 6.04, 16.16], [7.83, 8.65, 16.14], [6.55, 11.25, 16.17], [11.96, 5.82, 16.17], [10.7, 8.43, 16.17], [9.44, 11.03, 16.18], [1.71, 4.07, 16.18], [12.32, 10.82, 16.17], [11.05, 13.43, 16.17], [2.06, 9.09, 16.17], [3.67, 11.48, 16.15], [4.46, 2.19, 17.64], [9.67, 14.37, 17.62], [6.08, 4.59, 17.62], [4.83, 7.2, 17.62], [8.97, 4.37, 17.61], [7.71, 6.99, 17.61], [6.45, 9.59, 17.61], [14.16, 16.55, 17.61], [10.58, 6.76, 17.62], [9.32, 9.37, 17.62], [8.06, 11.98, 17.63], [1.59, 2.4, 17.63], [12.2, 9.15, 17.62], [10.94, 11.76, 17.62], [3.21, 4.8, 17.63], [1.94, 7.42, 17.63], [12.55, 14.16, 17.62], [3.55, 9.81, 17.61], [5.16, 12.2, 17.62], [2.96, 1.47, 19.1], [8.17, 13.64, 19.08], [4.58, 3.86, 19.08], [3.33, 6.47, 19.08], [7.47, 3.64, 19.06], [6.2, 6.25, 19.06], [4.94, 8.87, 19.05], [12.66, 15.82, 19.07], [9.08, 6.04, 19.07], [7.83, 8.65, 19.06], [6.56, 11.26, 19.07], [11.96, 5.82, 19.08], [10.7, 8.43, 19.08], [9.44, 11.04, 19.1], [1.7, 4.07, 19.08], [12.32, 10.82, 19.08], [11.05, 13.42, 19.08], [2.06, 9.08, 19.07], [3.67, 11.48, 19.06], [13.95, 14.85, 12.36]], "top_of_the_easiest_route_A": [[2.33, 12.21, 0.25], [2.21, 9.55, 0.19], [5.03, 10.94, 24.16], [2.36, 3.86, 0.28], [2.34, 1.17, 0.48], [4.65, 2.37, 0.06], [7.1, 4.07, 0.21], [9.69, 13.97, 24.17], [11.64, 14.68, 0.18], [4.45, 7.8, 0.21], [4.65, 5.15, 0.07], [6.91, 6.72, 0.06], [9.18, 8.05, 0.25], [9.68, 5.18, 0.04], [11.97, 6.69, 0.05], [6.93, 12.13, 0.25], [6.89, 9.52, 0.03], [9.19, 10.7, 0.47], [11.47, 12.01, 0.26], [11.53, 9.24, 0.04], [1.86, 6.78, 0.02], [4.45, 2.2, 20.54], [9.67, 14.34, 20.48], [6.08, 4.59, 20.5], [4.84, 7.21, 20.48], [8.96, 4.38, 20.5], [7.69, 6.99, 20.48], [6.47, 9.6, 20.47], [14.16, 16.54, 20.51], [10.56, 6.76, 20.51], [9.32, 9.38, 20.54], [8.06, 11.98, 20.53], [1.58, 2.39, 20.55], [12.2, 9.17, 20.5], [10.94, 11.77, 20.55], [3.2, 4.79, 20.52], [1.98, 7.4, 20.51], [12.56, 14.17, 20.53], [3.54, 9.81, 20.48], [5.16, 12.2, 20.52], [2.96, 1.46, 22.1], [8.16, 13.65, 21.95], [4.6, 3.89, 22.01], [3.4, 6.44, 21.97], [7.45, 3.58, 21.88], [6.2, 6.26, 21.99], [4.95, 8.91, 21.86], [12.64, 15.89, 22.02], [8.99, 6.06, 21.97], [7.8, 8.62, 21.98], [6.56, 11.26, 21.94], [11.89, 5.79, 21.98], [10.73, 8.45, 21.97], [9.44, 11.04, 22.1], [1.68, 4.06, 21.97], [12.37, 10.84, 21.98], [11.09, 13.46, 21.98], [2.1, 9.03, 22.01], [3.63, 11.43, 21.97], [12.87, 14.2, 2.37], [3.29, 8.67, 2.3], [3.42, 11.46, 2.38], [1.03, 1.83, 2.4], [5.76, 12.79, 2.43], [3.49, 3.16, 2.38], [8.13, 14.2, 2.31], [10.43, 12.8, 2.4], [8.25, 3.19, 2.3], [3.36, 5.93, 2.22], [5.75, 4.53, 2.29], [5.8, 7.33, 2.28], [8.18, 5.93, 2.21], [10.54, 4.51, 2.31], [10.57, 7.31, 2.27], [5.72, 10.06, 2.28], [8.05, 8.7, 2.36], [8.1, 11.48, 2.42], [10.51, 10.04, 2.39], [0.98, 4.56, 2.3], [12.86, 11.48, 2.32], [3.36, 10.04, 4.46], [3.42, 7.3, 4.43], [5.7, 8.65, 4.42], [3.42, 1.81, 4.52], [5.76, 11.42, 4.48], [8.08, 12.84, 4.5], [10.49, 14.23, 4.49], [10.52, 11.45, 4.49], [12.84, 12.81, 4.48], [5.77, 5.93, 4.44], [5.84, 3.21, 4.47], [8.12, 4.56, 4.43], [10.54, 5.93, 4.43], [12.88, 15.59, 4.48], [1.01, 0.41, 4.48], [8.12, 10.06, 4.49], [8.19, 7.3, 4.42], [10.48, 8.64, 4.49], [12.88, 10.06, 4.46], [1.07, 3.22, 4.5], [3.36, 4.56, 4.45], [2.19, 7.97, 6.58], [4.53, 6.58, 6.59], [4.6, 9.35, 6.56], [4.56, 12.14, 6.58], [6.91, 10.77, 6.59], [6.97, 13.54, 6.64], [9.31, 12.15, 6.6], [11.66, 10.74, 6.6], [11.71, 13.51, 6.59], [4.59, 3.86, 6.62], [6.93, 2.51, 6.62], [7.0, 5.25, 6.6], [9.35, 3.87, 6.61], [2.16, 10.74, 6.57], [11.76, 5.29, 6.58], [6.94, 7.99, 6.54], [9.29, 6.57, 6.56], [9.35, 9.39, 6.59], [11.7, 8.0, 6.63], [2.17, 2.49, 6.65], [2.24, 5.22, 6.62], [4.55, 7.99, 8.76], [4.64, 5.27, 8.76], [6.88, 6.64, 8.68], [6.95, 12.13, 8.78], [6.93, 9.4, 8.64], [9.25, 10.74, 8.68], [11.7, 12.13, 8.72], [11.69, 9.42, 8.76], [2.15, 6.58, 8.72], [7.01, 3.88, 8.84], [9.36, 13.55, 8.73], [11.68, 14.85, 8.75], [14.04, 16.28, 8.68], [2.24, 9.38, 8.67], [4.59, 10.71, 8.64], [9.34, 7.97, 8.68], [9.39, 5.24, 8.78], [11.67, 6.62, 8.79], [2.18, 3.86, 8.86], [2.31, 1.09, 8.71], [4.57, 2.47, 8.79], [3.31, 5.72, 10.84], [5.75, 4.65, 11.01], [5.71, 7.45, 11.02], [5.76, 10.06, 10.82], [8.03, 8.63, 10.6], [8.08, 11.59, 11.09], [10.31, 9.97, 10.82], [12.56, 8.8, 11.06], [13.02, 11.51, 10.82], [8.26, 14.4, 10.86], [10.38, 12.74, 10.81], [8.51, 3.16, 11.02], [13.02, 14.26, 10.8], [3.42, 8.56, 11.08], [3.48, 11.49, 10.6], [8.01, 5.99, 10.8], [10.8, 4.62, 11.02], [10.35, 7.18, 11.02], [1.18, 1.78, 10.81], [5.78, 12.68, 11.03], [3.46, 3.08, 11.0], [2.98, 1.5, 13.24], [8.15, 13.59, 13.36], [4.59, 3.87, 13.25], [3.32, 6.52, 13.36], [7.38, 3.68, 13.27], [6.18, 6.23, 13.24], [4.94, 8.87, 13.29], [12.59, 15.8, 13.25], [9.12, 6.06, 13.26], [7.82, 8.65, 13.14], [6.54, 11.26, 13.3], [11.94, 5.8, 13.28], [10.76, 8.44, 13.26], [9.45, 11.05, 13.28], [1.79, 4.04, 13.28], [12.36, 10.76, 13.25], [11.01, 13.5, 13.24], [2.02, 9.05, 13.28], [3.67, 11.47, 13.14], [4.47, 2.2, 14.75], [9.65, 14.38, 14.74], [6.07, 4.6, 14.75], [4.84, 7.2, 14.76], [8.94, 4.37, 14.72], [7.71, 6.98, 14.69], [6.45, 9.59, 14.71], [14.15, 16.53, 14.7], [10.59, 6.78, 14.74], [9.33, 9.37, 14.7], [8.05, 11.95, 14.77], [1.59, 2.39, 14.74], [12.24, 9.13, 14.74], [10.94, 11.77, 14.72], [3.22, 4.81, 14.76], [1.92, 7.42, 14.77], [12.54, 14.15, 14.73], [3.54, 9.81, 14.71], [5.15, 12.2, 14.71], [2.97, 1.46, 16.18], [8.16, 13.64, 16.19], [4.58, 3.86, 16.18], [3.33, 6.47, 16.19], [7.46, 3.64, 16.17], [6.21, 6.26, 16.17], [4.94, 8.87, 16.16], [12.66, 15.82, 16.16], [9.08, 6.04, 16.16], [7.83, 8.65, 16.14], [6.55, 11.25, 16.17], [11.96, 5.81, 16.17], [10.7, 8.43, 16.17], [9.44, 11.03, 16.18], [1.71, 4.07, 16.18], [12.32, 10.82, 16.18], [11.05, 13.43, 16.17], [2.05, 9.08, 16.17], [3.66, 11.47, 16.14], [4.46, 2.19, 17.64], [9.67, 14.37, 17.62], [6.08, 4.59, 17.62], [4.83, 7.2, 17.62], [8.97, 4.37, 17.61], [7.71, 6.98, 17.61], [6.44, 9.59, 17.61], [14.16, 16.55, 17.61], [10.58, 6.76, 17.62], [9.32, 9.37, 17.62], [8.06, 11.97, 17.63], [1.59, 2.4, 17.63], [12.2, 9.15, 17.63], [10.94, 11.76, 17.63], [3.21, 4.8, 17.63], [1.94, 7.41, 17.63], [12.55, 14.16, 17.62], [3.55, 9.81, 17.61], [5.16, 12.2, 17.62], [2.96, 1.47, 19.1], [8.17, 13.64, 19.08], [4.58, 3.86, 19.08], [3.33, 6.46, 19.08], [7.47, 3.64, 19.06], [6.2, 6.25, 19.06], [4.94, 8.87, 19.05], [12.66, 15.82, 19.07], [9.08, 6.04, 19.07], [7.83, 8.65, 19.06], [6.56, 11.26, 19.07], [11.96, 5.82, 19.08], [10.7, 8.43, 19.08], [9.44, 11.04, 19.1], [1.7, 4.07, 19.08], [12.32, 10.82, 19.08], [11.05, 13.42, 19.08], [2.06, 9.08, 19.07], [3.67, 11.48, 19.06], [11.68, 12.12, 12.18]]}, "notes_on_the_results": {"doubts": ["For H as an interstitial, at the interface: in r²SCAN, the cell without the defect is magnetic, which may be an artefact.", "For H as an interstitial, at the interface: the final single point at its lowest form is magnetic, which lowers it by 0.06 eV in r²SCAN, and it wasn't relaxed in that state.", "For H as an interstitial, at the interface: the final single point at its highest point along [110] is magnetic, which lowers it by 0.06 eV in r²SCAN, and it wasn't relaxed in that state.", "For H as an interstitial, at the interface: the final single point at its highest point along the normal to [110] is magnetic, which lowers it by 0.06 eV in r²SCAN, and it wasn't relaxed in that state."]}, "run_times": ["search for forms and paths on the learned potential PET-MAD (260 atoms): 13,251 s on 16 vCPUs (AMD EPYC).", "r²SCAN relaxations of forms, paths and saddles in the DFT code, 14 runs (260 atoms): 28 to 145 s each on one H100.", "force constants on the learned potential PET-MAD, from which DFT's optimiser starts, 12 runs (260 atoms): 74 to 299 s each on 8 vCPUs (AMD EPYC, Intel Xeon).", "search for forms and paths on the learned potential PET-MAD, 12 runs (97 to 260 atoms): 3 to 1,490 s each on 8 vCPUs (AMD EPYC, Intel Xeon).", "r²SCAN single point, with a search for lower electronic states, in the DFT code, 11 runs (260 atoms): 179 to 240 s each on one H100.", "PBEsol stresses of the perfect crystal, for its lattice, in the DFT code (6 atoms): 76 s on 16 vCPUs (AMD EPYC).", "PBEsol single point, with a search for lower electronic states, in the DFT code, 3 runs (260 atoms): 53 to 57 s each on one H100.", "RPBE stresses of the perfect crystal, for its lattice, in the DFT code (6 atoms): 59 s on 16 vCPUs (AMD EPYC).", "RPBE single point, with a search for lower electronic states, in the DFT code, 3 runs (260 atoms): 71 to 75 s each on one H100.", "r²SCAN single point, with a search for lower electronic states, in the DFT code (259 atoms): 185 s on one H200.", "PBEsol single point, with a search for lower electronic states, in the DFT code (259 atoms): 52 s on one H200.", "RPBE single point, with a search for lower electronic states, in the DFT code (259 atoms): 74 s on one H200.", "r²SCAN relaxations of forms, paths and saddles in the DFT code, 7 runs (97 atoms): 69 to 1,490 s each on 8 vCPUs (AMD EPYC, Intel Xeon).", "r²SCAN single point, with a search for lower electronic states, in the DFT code, 4 runs (96 to 97 atoms): 359 to 779 s each on 8 vCPUs (AMD EPYC, Intel Xeon).", "PBEsol single point, with a search for lower electronic states, in the DFT code, 3 runs (96 to 97 atoms): 237 to 788 s each on 8 vCPUs (AMD EPYC, AMD EPYC 9755, Intel Xeon).", "RPBE single point, with a search for lower electronic states, in the DFT code, 3 runs (96 to 97 atoms): 202 to 385 s each on 8 vCPUs (AMD EPYC, Intel Xeon)."]}